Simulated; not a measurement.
{"film": "amorphous In–Ga–Zn oxide (In:Ga:Zn = 3:1:1)", "defect": "an oxygen vacancy", "series": "Oxygen vacancies in amorphous In–Ga–Zn oxide (In:Ga:Zn = 3:1:1), from site to site", "method": "Plane-wave PAW DFT in our DFT code, at the one k-point (¼, ¼, ¼) and at the film's own fixed lattice. r²SCAN found the structures, with the middle of a smooth cutoff at 330 eV in the searches and then at 540 eV. HSE06, DD-PBE0 and HISS are single points at those structures, at 510 eV. DD-PBE0 has 1/ε∞ = 0.26 of exact exchange, by the film's calculated ε∞, and HISS is a double range-separated hybrid. An even number of electrons was relaxed without spin, and then tested for a lower magnetic state in r²SCAN, but in the hybrids only at saddles with a narrow gap. \"HSE06, relaxed\" is no single point, but has each structure converged again in HSE06. At each charge DFT relaxed starting structures about the site, and for a full shell that stayed there a learned potential proposed more. The lowest form at the site was taken, which needn't be the lowest in the cell. Where hops were searched, it then settled, step by step, into any lower minimum that it reaches with its electrons kept, either over less than 0.2 eV or, if that minimum is no hop away, by a way no higher than its lowest hop. Values are for the settled form unless they say otherwise. A vacancy lies at that O site of the perfect film which is left over when all O are matched to those by the least movement, so it can move while trapped electrons stay on some of the same metals. An ionised one often settles at another site, and its main level then includes that move. Annealing, which wasn't done, would let an ionised one find lower sites and the glass close up further about it, and so raise its levels. A hop moves an O or H by over 1.5 Å to another site, or changes what an H is bonded to. It keeps any trapped electrons at every minimum and saddle on its way, and in r²SCAN has a barrier back of at least 0.15 eV. Its barrier is r²SCAN's highest saddle over the start, with no zero-point energy or correction for images. Where it has several, those within 0.1 eV of that one were tested too, and some lower ones, as where its prefactor is large. Its rate adds the waiting time over any of them that lengthens the wait by a quarter or more in some method. An untested one may still be the slowest. A rate is along that one way, and counts no time in any minimum but the start. A hop's end may fall further. A single hop may be undone, so these aren't the activation energies of diffusion. Climbing-image nudged elastic bands (NEBs) ran towards the likeliest neighbouring minima. A saddle was sought at each hump, and any that converged was relaxed down both sides, until saddles, or NEBs with no hump, joined the two ends, or a few rounds had run. The lowest hops found are given, with each sort of end in turn. Rates are from harmonic transition-state theory with quantum modes and no thermal expansion, times Skodje and Truhlar's tunnelling factor for a parabolic barrier. A prefactor is one saddle's rate divided by exp(−barrier/kT), so it includes the zero-point energy, which the barrier leaves out. Every method's rate has r²SCAN's prefactor, in which any other mode within 15 cm⁻¹ of zero counts as 15. The modes are the whole cell's, at the lower cutoff. Structures and charges are r²SCAN's. In, Ga and Zn count as bonded to O within 2.65, 2.35 and 2.5 Å, and to H within 2.45, 2.2 and 2.25. A bond to O is broken or made if it passes that by 0.15 Å on both sides. Coordinates are in Å from the O, the vacant site, the H or the middle of two H.", "film's_making": "The film is modelled by 8 cubic, periodic and stoichiometric cells of 168 atoms, with no surface and no hydrogen of their own. A learned potential cooled each from a melt, at 10 K/ps from 1,900 to 700 K, at no pressure. r²SCAN relaxed the cells to zero pressure, though a cube keeps a shear stress of about 1 GPa, and aged them: it put a vacancy (neutral, and +2) or a proton at each O, or a hydride beside each metal atom, relaxed, undid that and relaxed again, and kept any form that was over 0.04 eV lower with no O–O or metal–metal bond. A wider search can still find lower ones. A sputtered or ALD film isn't made so, and its structure may differ.", "known_errors": "At 34 sites r²SCAN's search was repeated with twice the effort and another seed. Of their 50 lowest barriers, 37 stayed within 0.05 eV. The rest moved by a median of 24%, and three several-fold, mostly as the defect began in another form. At the full cutoff and with opposite finite differences, 12 hops' r²SCAN prefactors moved by 0.08 of a decade (root mean square; 20%), but the harmonic approximation itself wasn't tested. Converged again in cells eight times as large, in r²SCAN at the lower cutoff, 61 barriers moved by 0.10 eV (root mean square; 12% of their mean), and most where the defect rearranges the film widely. Nine more had saddles whose filled level lay over r²SCAN's conduction edge or within 0.3 eV of it, and at least four of those ionised. Even with their electrons kept at the defect, the nine fell by 25% on average (17% in HSE06 at those structures), and two by over 75%. At the same structures, 31 r²SCAN barriers differed in VASP by 0.05 eV (root mean square; 6%). Against the RPA at the same structures, 36 barriers of defects with H were on average 12% lower in r²SCAN, and 7 to 8% in HSE06 and DD-PBE0, while HISS's scattered by 12%. For 24 of bare vacancies, the root mean square difference was 5% in HSE06 and DD-PBE0, 10% in r²SCAN and 14% in HISS. ", "lab_check": "We found no measured barrier or rate that is known to be this defect's, so these values are unchecked. Models of films' anneals and transistors' drift that were built on like calculations have missed their tests against measurements.", "cell": {"atoms": "In42 Ga14 Zn14 O98", "side_Å": 12.91, "film's_density_g/cm³": 6.27}, "site": "cell 2, site 106 (In3), an O that was chosen at random, apart from its cell's others", "charges": [{"charge": "+2", "start": {"vacant_O_site_in_the_perfect_film,_which_isn't_the_chosen_one": {"its_metals_(and_how_many_O_each_has)": "Zn at 1.96 Å (4 O), Zn at 2.11 Å (5 O), In at 2.17 Å (6 O), In at 2.18 Å (6 O)", "Bader_charge_e": -1.28, "electron's_potential_energy_over_the_mean_at_O_eV": 0.29}}, "search": "21 relaxations at neighbouring places, 61 NEBs and 70 saddles", "hops": [{"hop": "the vacancy moves", "saddles_on_the_way": 2, "at_the_highest": "a rearrangement on the way", "film's_change": {"furthest_move": "O by 2.02 Å", "move_over_0.5_Å": "3 O and 1 Zn", "bonds_broken": "3 In–O, 1 Ga–O and 1 Zn–O", "bonds_made": "3 In–O and 1 Zn–O"}, "saddle": {"its_unstable_mode_moves_most": "O", "moving_O's_metals": "Zn at 1.92 Å (4 O), In at 2.08 Å (5 O), In at 2.23 Å (5 O)", "atoms_within_3.5_Å_of_the_moving_O_xyz": "O 0.00 0.00 0.00; Zn -0.99 -1.30 1.01; In 0.64 0.17 -1.97; In 1.30 1.52 0.99; O -0.39 1.64 2.09; In -2.09 1.69 0.81; O 1.29 2.31 -0.97; O -1.05 -2.58 -0.58; Ga 2.53 -1.47 0.68; O 2.90 0.30 0.74; O -2.73 -0.32 1.52; O 2.40 -2.18 -1.01; O -0.67 1.11 -3.18", "imaginary_wavenumber_cm⁻¹": 90}, "end": {"metals_about_the_emptied_site": "In3Ga"}, "end_over_the_start_eV": {"r²SCAN": -0.24, "HSE06": -0.17, "DD-PBE0": -0.16, "HISS": -0.07, "HSE06, relaxed": -0.18}, "barrier_eV": {"r²SCAN": 0.43, "HSE06": 0.46, "DD-PBE0": 0.45, "HISS": 0.39, "HSE06, relaxed": 0.44}, "barrier's_range_across_methods": {"eV": 0.06, "percent_of_their_mean": 15}, "zero-point_change_eV": 0.02, "other_saddles_that_slow_it": [{"over_r²SCAN's_highest_eV": {"r²SCAN": -0.04, "HSE06": -0.06, "DD-PBE0": -0.06, "HISS": -0.04}, "imaginary_wavenumber_cm⁻¹": 79, "zero-point_change_eV": 0.01, "prefactor_THz": {"100 °C": 3.5, "250 °C": 3.9, "400 °C": 4.1}}], "rates": {"100 °C": {"prefactor_THz": 2.0, "log10_of_the_rate_per_second": {"r²SCAN": 6.5, "HSE06": 6.1, "DD-PBE0": 6.1, "HISS": 6.9, "HSE06, relaxed": 6.3}, "range_in_decades": 0.8}, "250 °C": {"prefactor_THz": 2.3, "log10_of_the_rate_per_second": {"r²SCAN": 8.2, "HSE06": 7.9, "DD-PBE0": 7.9, "HISS": 8.5, "HSE06, relaxed": 8.0}, "range_in_decades": 0.6}, "400 °C": {"prefactor_THz": 2.4, "log10_of_the_rate_per_second": {"r²SCAN": 9.1, "HSE06": 8.9, "DD-PBE0": 8.9, "HISS": 9.3, "HSE06, relaxed": 9.0}, "range_in_decades": 0.4}}, "notes": ["Its rates count the other saddle given too, while the barrier and the prefactor beside them are those of r²SCAN's highest alone. A height over it is from single points at both saddles, as the search left them, with spin tested only at a narrow gap. Relaxed HSE06 takes HSE06's."]}, {"hop": "the vacancy moves", "saddles_on_the_way": 3, "at_the_highest": "a rearrangement on the way", "film's_change": {"furthest_move": "O by 2.20 Å", "move_over_0.5_Å": "5 O and 1 Zn", "bonds_broken": "5 In–O, 1 Ga–O and 2 Zn–O", "bonds_made": "4 In–O, 2 Ga–O and 1 Zn–O"}, "saddle": {"its_unstable_mode_moves_most": "O", "moving_O's_metals": "In at 1.97 Å (5 O), In at 2.05 Å (6 O)", "atoms_within_3.5_Å_of_the_moving_O_xyz": "O 0.00 0.00 0.00; In 1.75 -0.66 0.60; In -1.01 -0.55 -1.70; O -2.45 0.79 -0.58; Zn -1.13 -2.51 0.82; O 2.00 1.47 1.56; In 0.71 2.28 -1.75; O -1.25 -2.65 -1.05; O -1.11 1.35 -2.61; O -0.04 3.14 -0.06; O 2.08 -2.52 -0.42; O 0.42 -1.19 -3.21; O -2.62 -1.64 1.58; Ga -3.41 -0.28 0.59", "imaginary_wavenumber_cm⁻¹": 159}, "end": {"metals_about_the_emptied_site": "In3"}, "end_over_the_start_eV": {"r²SCAN": 0.49, "HSE06": 0.56, "DD-PBE0": 0.57, "HISS": 0.65, "HSE06, relaxed": 0.56}, "barrier_eV": {"r²SCAN": 0.74, "HSE06": 0.78, "DD-PBE0": 0.78, "HISS": 0.8, "HSE06, relaxed": 0.79}, "barrier's_range_across_methods": {"eV": 0.06, "percent_of_their_mean": 8}, "zero-point_change_eV": 0.0, "rates": {"100 °C": {"prefactor_THz": 0.79, "log10_of_the_rate_per_second": {"r²SCAN": 1.9, "HSE06": 1.4, "DD-PBE0": 1.4, "HISS": 1.1, "HSE06, relaxed": 1.2}, "range_in_decades": 0.8}, "250 °C": {"prefactor_THz": 0.81, "log10_of_the_rate_per_second": {"r²SCAN": 4.8, "HSE06": 4.4, "DD-PBE0": 4.4, "HISS": 4.2, "HSE06, relaxed": 4.3}, "range_in_decades": 0.6}, "400 °C": {"prefactor_THz": 0.82, "log10_of_the_rate_per_second": {"r²SCAN": 6.4, "HSE06": 6.1, "DD-PBE0": 6.1, "HISS": 5.9, "HSE06, relaxed": 6.0}, "range_in_decades": 0.5}}}, {"hop": "the vacancy moves", "saddles_on_the_way": 2, "film's_change": {"furthest_move": "O by 2.71 Å", "move_over_0.5_Å": "8 O and 1 Zn", "bonds_broken": "5 In–O, 2 Ga–O and 2 Zn–O", "bonds_made": "5 In–O, 1 Ga–O and 2 Zn–O"}, "saddle": {"its_unstable_mode_moves_most": "O", "moving_O's_metals": "Zn at 1.90 Å (4 O), In at 2.01 Å (5 O), In at 2.24 Å (6 O)", "atoms_within_3.5_Å_of_the_moving_O_xyz": "O 0.00 0.00 0.00; Zn 0.15 -1.81 0.57; In -1.71 1.05 0.22; In 2.01 0.70 0.69; O 2.03 -1.25 -0.27; In 1.44 -0.52 -2.23; O 1.79 1.55 -1.34; O -2.66 -0.64 1.14; O 1.33 -0.11 2.67; O -0.58 3.05 -0.33; Ga -0.24 0.72 3.04; O -1.51 1.70 2.16; O -0.05 -3.13 -1.01", "imaginary_wavenumber_cm⁻¹": 80}, "end": {"metals_about_the_emptied_site": "In2Ga2"}, "end_over_the_start_eV": {"r²SCAN": 0.35, "HSE06": 0.42, "DD-PBE0": 0.41, "HISS": 0.37, "HSE06, relaxed": 0.37}, "barrier_eV": {"r²SCAN": 1.16, "HSE06": 1.11, "DD-PBE0": 1.11, "HISS": 0.99, "HSE06, relaxed": 1.08}, "barrier's_range_across_methods": {"eV": 0.18, "percent_of_their_mean": 16}, "zero-point_change_eV": 0.06, "rates": {"100 °C": {"prefactor_THz": 0.1, "log10_of_the_rate_per_second": {"r²SCAN": -4.7, "HSE06": -4.0, "DD-PBE0": -3.9, "HISS": -2.3, "HSE06, relaxed": -3.6}, "range_in_decades": 2.4}, "250 °C": {"prefactor_THz": 0.14, "log10_of_the_rate_per_second": {"r²SCAN": -0.1, "HSE06": 0.4, "DD-PBE0": 0.5, "HISS": 1.7, "HSE06, relaxed": 0.8}, "range_in_decades": 1.7}, "400 °C": {"prefactor_THz": 0.17, "log10_of_the_rate_per_second": {"r²SCAN": 2.5, "HSE06": 2.9, "DD-PBE0": 2.9, "HISS": 3.8, "HSE06, relaxed": 3.1}, "range_in_decades": 1.3}}}]}, {"charge": "0", "start": {"vacant_O_site_in_the_perfect_film": {"its_metals_(and_how_many_O_each_has)": "In at 2.03 Å (6 O), In at 2.06 Å (6 O), In at 2.09 Å (6 O)", "Bader_charge_e": -1.3, "electron's_potential_energy_over_the_mean_at_O_eV": 0.72}, "trapped_electrons": {"of_the_highest_filled_level": "In with 4 O has 19% (and gains 0.61 e), In with 5 O has 15% (and gains 0.49 e)", "closest_of_those_metals": "In–In at 2.88 Å, against 3.55 in the perfect film"}}, "search": "13 relaxations at neighbouring places, 8 NEBs and 10 saddles", "ionising": "It can give electrons to the conduction band. In r²SCAN the lowest such way found has its top 0.43 eV over the start. That is only an upper bound, and has no rate, since the band lies well over its true edge at this k-point.", "hops": "None with a converged saddle and its electrons trapped all the way was found within about 3.5 eV, which doesn't show that there is none."}], "note_on_the_runs": "A run of rough relaxations has up to four, with the time of all and the steps of the longest.", "run_times": ["rough r²SCAN relaxations of a search, in our DFT code, 11 runs (167 atoms): 55 to 717 s each on 8 vCPUs (AMD EPYC, Intel Xeon).", "rough r²SCAN bands, with their saddles and descents, in our DFT code, 69 runs (167 atoms): 139 to 1,313 s each on 8 vCPUs (AMD EPYC, Intel Xeon).", "r²SCAN saddle search and single point, in our DFT code, 4 runs (167 atoms): 271 to 316 s each on 8 vCPUs (AMD EPYC).", "single points in HSE06, DD-PBE0, HISS, with the search for lower states, in our DFT code, 6 runs (167 atoms): 37 to 53 s each on one H200.", "HSE06 saddle search and single point, in our DFT code, 3 runs (167 atoms): 34 to 44 s each on one H200.", "r²SCAN relaxation and single point, in our DFT code, 3 runs (167 atoms): 198 to 283 s each on 8 vCPUs (AMD EPYC).", "HSE06 relaxation and single point, in our DFT code, 3 runs (167 atoms): 20 to 34 s each on one H200.", "the whole cell's rough r²SCAN force constants, by finite differences, in our DFT code, 4 runs (167 atoms): 215 to 234 s each on one H200.", "the whole cell's rough r²SCAN force constants, by finite differences, in our DFT code (167 atoms): 219 s on one H100.", "single points in r²SCAN, HSE06, DD-PBE0, HISS, with the search for lower states, in our DFT code, 2 runs (167 atoms): 41 to 43 s each on one H100."]}